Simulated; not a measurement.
{"subject": "Diffusion of Al in place of Ni, with one Ni vacancy, along the (110) twin boundary of NiSi (MnP type)", "series": ["Vacancies, alone or with a guest, diffusing along the (110) twin boundary of NiSi (MnP type), in which the moving element changes", "Diffusion of Al in place of Ni, with one Ni vacancy, along grain boundaries of NiSi (MnP type), in which the boundary changes"], "method": "Plane-wave PAW r²SCAN, at a cutoff of 480 eV, with no spin–orbit coupling, zero-point energy, tunnelling or entropy. The periodic cell has 144 sites and one defect, 8.3 Å from its images. Its size is fixed, as are the atoms at its second boundary, 12.5 Å away. The perfect crystal's cell has 96 sites, and meshes that are about as dense. A learned potential proposed the defect's forms and the hops between them, some of several atoms at once, within about 4.5 Å of the boundary. An optimiser of ours then relaxed on r²SCAN's forces the forms that might be lowest, and the forms and saddles of the lowest routes, aiming at 0.03 eV/Å, on 6 k-points and with a Gaussian smearing of 0.25 eV. Those runs had no spin. It passed by those of the host's hops that the potential, corrected by the case's DFT results, put about 0.3 eV or more under their route's top. Hops in which atoms pass from site to site in a ring round the cell, or that take an antisite about half its width from the rest of the defect, were left out. Each relaxed hop was traced from end to end, in steps that move no atom by more than about 1 Å, so a short one may have no points but its ends and its top. No frequencies were calculated. Each energy is a single point on 36 k-points, with a search for lower electronic states, extrapolated from a smearing of 0.15 eV. There the program solves a few k-points and interpolates to the rest, and the search's trials take a coarser mesh. The other methods are such single points on r²SCAN's deciding structures, on 36 k-points, scaled to their own volume of NiSi: PBEsol (360 eV, lengths × 0.9978) and RPBE (360 eV, lengths × 1.0162). Lengths, charges and moments are r²SCAN's. A route is a chain of hops that carries Al on without end, at least partly along the named direction, and its migration barrier is its highest point over that defect's lowest form. A guest and its vacancy or extra atom travel together, within about half the cell's width, so routes on which they part are left out. Of the host's atoms only Ni was sent from site to site, so forms and routes with antisites weren't sought, though any that turned up count. They could raise or lower the barrier. Each migration barrier counts from the lowest state in its own cell, so where the boundary binds the mover it can have a higher one than the crystal and still carry more.", "known_errors": "In random cases without a gap, a second search, twice as hard and on another potential, changed the easiest direction's value by 0.03 eV on average (2% of the mean value), and by over 0.1 eV in 4 of 32, and the other direction's by 0.02 eV on average (1% of the mean value), and by over 0.1 eV in 3 of 32. In tests, mostly of metals' grain boundaries, a new search in a cell of about twice the area changed the easiest direction's value by 0.15 eV on average (8% of the mean value), and by over 0.1 eV in 7 of 12, and the other direction's by 0.13 eV on average (6% of the mean value), and by over 0.1 eV in 3 of 11. One ordered boundary or interface at 0 K isn't a real one, which is more disordered and has many routes. ", "lab_check": "Too few measurements could be compared to pass or fail our migration barriers in conducting compounds. The mean error of r²SCAN was 1.56 eV for 3 loosely measured activation energies of guests in films of TiN (205% of their size, with all of ours too high). Such measurements disagree widely, and a film may have open gaps between its grains.", "clean_boundary": {"method": "r²SCAN", "crystal": "MnP type", "disorientation_deg": 66.63, "energy_J_m2": 0.647, "excess_volume_A": -0.05, "work_of_separation_J_m2": 3.24, "roomiest_hole_radius_A": 1.94, "roomiest_hole_radius_in_the_bulk_A": 1.93, "repeat_in_coincidence_cells": 1, "found_by": "A search of 999 trials on interatomic potentials, ranked by the learned PET-MAD, varied the grains' slide, the boundary's number of atoms and its repeat, at the crystal's composition. r²SCAN relaxed the lowest candidates, and this is the lowest of those that ended soundly, or the simplest that ties with it."}, "doubts": ["Some of these results are doubtful; see the notes after them."], "in_the_perfect_crystal": [{"defect": "Al in place of Ni, with one Ni vacancy", "searched": {"PET-MAD": {"starts": 44, "forms": 49, "paths": 209}, "r²SCAN": {"forms": 9, "paths": 7}}, "forms": [{"form": "A", "Al": {"neighbours_A": {"Si": [2.43, 2.49, 2.5, 2.54, 2.54, 2.58], "Ni": [2.53, 2.6, 2.62, 2.7]}, "next_atom_beyond_those_A": 3.22, "Voronoi_volume_A3": 13.1, "from_the_nearest_Ni_site_A": 0.07, "Bader_charge_e": 2.1}, "emptiest_Ni_site_before_it_was_emptied": {"neighbours_A": {"Si": [2.26, 2.31, 2.31, 2.36, 2.39, 2.39], "Ni": [2.64, 2.64, 2.69, 2.69]}, "next_atom_beyond_those_A": 3.34, "Voronoi_volume_A3": 11.5}, "nearest_atom_to_that_site_now_A": 2.01, "Al_to_that_A": 3.84, "over_the_lowest_form_eV": {"r²SCAN": 0.0}}, {"form": "B", "Al": {"neighbours_A": {"Si": [2.43, 2.49, 2.51, 2.54, 2.6, 2.6], "Ni": [2.57, 2.58, 2.59, 2.73]}, "next_atom_beyond_those_A": 3.13, "Voronoi_volume_A3": 13.3, "from_the_nearest_Ni_site_A": 0.12, "Bader_charge_e": 2.08}, "emptiest_Ni_site_before_it_was_emptied": {"neighbours_A": {"Si": [2.26, 2.31, 2.31, 2.36, 2.39, 2.39], "Ni": [2.64, 2.64, 2.69, 2.69]}, "next_atom_beyond_those_A": 3.34, "Voronoi_volume_A3": 11.5}, "nearest_atom_to_that_site_now_A": 1.85, "Al_to_that_A": 4.14, "over_the_lowest_form_eV": {"r²SCAN": 0.08}}, {"form": "C", "Al": {"neighbours_A": {"Si": [2.45, 2.49, 2.49, 2.51, 2.51, 2.55], "Ni": [2.55, 2.55, 2.63]}, "next_atom_beyond_those_A": 3.29, "Voronoi_volume_A3": 13.6, "from_the_nearest_Ni_site_A": 0.09, "Bader_charge_e": 2.08}, "emptiest_Ni_site_before_it_was_emptied": {"neighbours_A": {"Si": [2.26, 2.31, 2.31, 2.36, 2.39, 2.39], "Ni": [2.64, 2.64, 2.69, 2.69]}, "next_atom_beyond_those_A": 3.34, "Voronoi_volume_A3": 11.5}, "nearest_atom_to_that_site_now_A": 2.2, "Al_to_that_A": 2.64, "over_the_lowest_form_eV": {"r²SCAN": 0.25}}, {"form": "D", "Al": {"neighbours_A": {"Ni": [2.31, 2.49, 2.57, 2.65], "Si": [2.42, 2.45, 2.5, 2.53, 2.54, 2.73]}, "next_atom_beyond_those_A": 3.22, "Voronoi_volume_A3": 12.7, "from_the_nearest_Ni_site_A": 0.18, "Bader_charge_e": 2.16}, "emptiest_Ni_site_before_it_was_emptied": {"neighbours_A": {"Si": [2.26, 2.31, 2.31, 2.36, 2.39, 2.39], "Ni": [2.64, 2.64, 2.69, 2.69]}, "next_atom_beyond_those_A": 3.34, "Voronoi_volume_A3": 11.5}, "nearest_atom_to_that_site_now_A": 2.11, "Al_to_that_A": 3.51, "host_atoms_well_off_their_sites": 1, "over_the_lowest_form_eV": {"r²SCAN": 1.74}}], "main_hops": [{"hop": 1, "between_forms": ["C", "C"], "atoms_that_move_A": [["Al", 2.59]], "Al_at_the_top": {"neighbours_A": {"Si": [2.33, 2.33, 2.63, 2.65], "Ni": [2.57, 2.58]}, "next_atom_beyond_those_A": 3.0, "Voronoi_volume_A3": 15.4, "Bader_charge_e": 1.94}, "top_over_its_two_ends_eV": {"r²SCAN": [1.13, 1.13]}, "top_over_the_lowest_form_eV": {"r²SCAN": 1.38}}, {"hop": 2, "between_forms": ["D", "C"], "atoms_that_move_A": [["Ni", 2.12]], "Ni_at_the_top": {"neighbours_A": {"Si": [2.17, 2.2, 2.23], "Al": [2.39]}, "next_atom_beyond_those_A": 2.72, "Voronoi_volume_A3": 14.0, "Bader_charge_e": -0.69}, "top_over_its_two_ends_eV": {"r²SCAN": [0.49, 1.98]}, "top_over_the_lowest_form_eV": {"r²SCAN": 2.23}}], "lowest_route_in_any_direction": {"hops_in_a_repeat": 16, "repeat_A": 3.34, "highest_hop": 2, "migration_barrier_eV": {"r²SCAN": 2.23, "PBEsol": 2.17, "RPBE": 1.96}}}], "at_the_boundary": [{"defect": "Al in place of Ni, with one Ni vacancy", "searched": {"PET-MAD": {"starts": 148, "forms": 180, "paths": 567}, "r²SCAN": {"forms": 34, "paths": 26, "further_tops_looked_at": 6}}, "forms": [{"form": "A", "Al": {"height_A": 1.09, "neighbours_A": {"Si": [2.43, 2.44, 2.61, 2.72, 2.73, 2.92, 3.04], "Ni": [2.46, 2.55, 2.57, 2.72, 2.92]}, "next_atom_beyond_those_A": 3.41, "Voronoi_volume_A3": 13.6, "from_the_nearest_Ni_site_A": 0.26, "Bader_charge_e": 2.03}, "emptiest_Ni_site_before_it_was_emptied": {"height_A": 1.3, "neighbours_A": {"Si": [2.31, 2.31, 2.33, 2.34, 2.43, 2.64], "Ni": [2.6, 2.65, 2.67, 2.76, 2.77]}, "next_atom_beyond_those_A": 3.21, "Voronoi_volume_A3": 11.8}, "nearest_atom_to_that_site_now_A": 1.39, "Al_to_that_A": 4.06, "host_atoms_well_off_their_sites": 1, "over_the_lowest_form_eV": {"r²SCAN": 0.0}}, {"form": "B", "Al": {"height_A": 1.27, "neighbours_A": {"Si": [2.45, 2.49, 2.52, 2.63, 2.65, 2.84], "Ni": [2.51, 2.58, 2.61, 2.68, 2.76]}, "next_atom_beyond_those_A": 3.19, "Voronoi_volume_A3": 13.2, "from_the_nearest_Ni_site_A": 0.18, "Bader_charge_e": 2.04}, "emptiest_Ni_site_before_it_was_emptied": {"height_A": 1.33, "neighbours_A": {"Si": [2.28, 2.29, 2.33, 2.35, 2.4, 2.64], "Ni": [2.62, 2.65, 2.66, 2.66, 2.7]}, "next_atom_beyond_those_A": 3.34, "Voronoi_volume_A3": 11.4}, "nearest_atom_to_that_site_now_A": 1.9, "Al_to_that_A": 4.12, "over_the_lowest_form_eV": {"r²SCAN": 0.24}}, {"form": "C", "Al": {"height_A": 1.27, "neighbours_A": {"Si": [2.46, 2.48, 2.5, 2.54, 2.61, 2.82], "Ni": [2.47, 2.6, 2.61, 2.69]}, "next_atom_beyond_those_A": 3.17, "Voronoi_volume_A3": 13.7, "from_the_nearest_Ni_site_A": 0.16, "Bader_charge_e": 2.04}, "emptiest_Ni_site_before_it_was_emptied": {"height_A": 2.73, "neighbours_A": {"Si": [2.25, 2.29, 2.31, 2.36, 2.39, 2.44], "Ni": [2.66, 2.68, 2.68, 2.76]}, "next_atom_beyond_those_A": 3.25, "Voronoi_volume_A3": 11.6}, "nearest_atom_to_that_site_now_A": 2.1, "Al_to_that_A": 2.7, "over_the_lowest_form_eV": {"r²SCAN": 0.44}}, {"form": "D", "Al": {"height_A": 0.44, "neighbours_A": {"Ni": [2.32, 2.42, 2.45, 2.54, 2.83], "Si": [2.47, 2.49, 2.57, 2.7]}, "next_atom_beyond_those_A": 3.12, "Voronoi_volume_A3": 13.8, "from_the_nearest_Ni_site_A": 2.14, "Bader_charge_e": 2.1}, "antisites": ["Al on Si, 2.4 Å from the empty site", "Si on Ni, 2.8 Å from the empty site"], "element_of_the_empty_site": "Ni", "emptiest_Ni_site_before_it_was_emptied": {"height_A": 1.3, "neighbours_A": {"Si": [2.31, 2.31, 2.33, 2.34, 2.43, 2.64], "Ni": [2.6, 2.65, 2.67, 2.76, 2.77]}, "next_atom_beyond_those_A": 3.21, "Voronoi_volume_A3": 11.8}, "nearest_atom_to_that_site_now_A": 0.09, "Al_to_that_A": 2.51, "host_atoms_well_off_their_sites": 1, "over_the_lowest_form_eV": {"r²SCAN": 0.46}}, {"form": "E", "Al": {"height_A": 1.2, "neighbours_A": {"Ni": [2.47, 2.59, 2.77, 2.86], "Si": [2.51, 2.52, 2.57, 2.63, 2.75, 2.8]}, "next_atom_beyond_those_A": 3.43, "Voronoi_volume_A3": 15.2, "from_the_nearest_Ni_site_A": 1.6, "Bader_charge_e": 1.98}, "antisites": ["Si on Ni, 2.8 Å from the empty site"], "atoms_between_sites": ["Al", "Ni"], "element_of_the_empty_site": "Ni", "emptiest_Ni_site_before_it_was_emptied": {"height_A": 1.3, "neighbours_A": {"Si": [2.31, 2.31, 2.33, 2.34, 2.43, 2.64], "Ni": [2.6, 2.65, 2.67, 2.76, 2.77]}, "next_atom_beyond_those_A": 3.21, "Voronoi_volume_A3": 11.8}, "nearest_atom_to_that_site_now_A": 0.29, "Al_to_that_A": 3.01, "host_atoms_well_off_their_sites": 2, "over_the_lowest_form_eV": {"r²SCAN": 1.34}}], "main_hops": [{"hop": 1, "between_forms": ["E", "D"], "atoms_that_move_A": [["Ni", 2.05], ["Al", 1.11]], "Al_at_the_top": {"height_A": 1.22, "neighbours_A": {"Ni": [2.34, 2.44], "Si": [2.54, 2.54, 2.55, 2.55, 2.65]}, "next_atom_beyond_those_A": 2.98, "Voronoi_volume_A3": 14.5, "Bader_charge_e": 2.02}, "top_over_its_two_ends_eV": {"r²SCAN": [0.57, 1.45]}, "top_over_the_lowest_form_eV": {"r²SCAN": 1.91}}, {"hop": 2, "between_forms": ["one that isn't listed", "one that isn't listed"], "atoms_that_move_A": [["Ni", 1.98]], "Ni_at_the_top": {"height_A": 2.43, "neighbours_A": {"Si": [2.16, 2.23, 2.26]}, "next_atom_beyond_those_A": 2.54, "Voronoi_volume_A3": 13.1, "Bader_charge_e": -0.4}, "top_over_the_lowest_form_eV": {"r²SCAN": 2.01}}, {"hop": 3, "between_forms": ["B", "C"], "atoms_that_move_A": [["Ni", 2.77]], "Ni_at_the_top": {"height_A": 1.37, "neighbours_A": {"Si": [2.15, 2.21, 2.33, 2.44, 2.63, 2.69], "Ni": [2.63]}, "next_atom_beyond_those_A": 2.91, "Voronoi_volume_A3": 13.8, "Bader_charge_e": -0.45}, "top_over_its_two_ends_eV": {"r²SCAN": [1.8, 1.61]}, "top_over_the_lowest_form_eV": {"r²SCAN": 2.05}}], "lowest_route_along_[001]": {"hops_in_a_repeat": 38, "repeat_A": {"[001]": 5.57, "[1-10]": 6.11}, "highest_hop": 3, "migration_barrier_eV": {"r²SCAN": 2.05, "PBEsol": 2.09, "RPBE": 1.88}}, "lowest_route_along_[1-10]": {"hops_in_a_repeat": 38, "repeat_A": {"[001]": 5.57, "[1-10]": 6.11}, "highest_hop": 3, "migration_barrier_eV": {"r²SCAN": 2.05, "PBEsol": 2.09, "RPBE": 1.88}}}], "result": {"in the perfect crystal": {"migration_barrier_eV": {"r²SCAN": 2.23, "PBEsol": 2.17, "RPBE": 1.96}}, "along [001]": {"migration_barrier_eV": {"r²SCAN": 2.05, "PBEsol": 2.09, "RPBE": 1.88}}, "along [1-10]": {"migration_barrier_eV": {"r²SCAN": 2.05, "PBEsol": 2.09, "RPBE": 1.88}}, "segregation_energy_eV_negative_if_bound": {"r²SCAN": -1.04, "PBEsol": -1.02, "RPBE": -0.92}, "easiest_top_over_the_lowest_state_in_the_perfect_crystal_eV": {"r²SCAN": 1.01, "PBEsol": 1.07, "RPBE": 0.95}, "easiest_direction_less_the_perfect_crystal_eV": {"r²SCAN": -0.19, "PBEsol": -0.08, "RPBE": -0.08}, "agreement": "The methods agree on the sign. In r²SCAN, PBEsol and RPBE the migration barrier is lower along the boundary. They span 0.11 eV, or 58% of the largest.", "with_the_segregation_energy_counted": {"about": "That difference plus the segregation energy is the change in the activation energy of the flux that this defect carries, while it's dilute and in equilibrium with the perfect crystal. A strongly bound one soon fills its sites, and then gains less. Another defect may carry more.", "easiest_direction_less_the_perfect_crystal_eV": {"r²SCAN": -1.22, "PBEsol": -1.1, "RPBE": -1.0}, "agreement": "The methods agree on the sign. In r²SCAN, PBEsol and RPBE that flux has a lower activation energy along the boundary. They span 0.22 eV, or 18% of the largest."}, "log10_rates": {"about": "The common logarithm of (kT/h) exp(−E/kT), per second, with that migration barrier as E. The prefactor is assumed, and entropies and correlation are left out, so it may be off by a few powers of ten. It's for a defect that is already there.", "at_100_C": {"easiest direction": {"r²SCAN": -14.8, "PBEsol": -15.3, "RPBE": -12.5, "spread": 2.8}, "perfect crystal": {"r²SCAN": -17.2, "PBEsol": -16.4, "RPBE": -13.6, "spread": 3.6}}, "at_400_C": {"easiest direction": {"r²SCAN": -2.2, "PBEsol": -2.5, "RPBE": -0.9, "spread": 1.6}, "perfect crystal": {"r²SCAN": -3.5, "PBEsol": -3.1, "RPBE": -1.5, "spread": 2.0}}}}, "structures": {"of": "Al in place of Ni, with one Ni vacancy, at the boundary, relaxed in r²SCAN", "cell_A": [[5.5689, 6.1081, 0.0], [-5.5689, 6.1081, 0.0], [0.0, 0.0, 25.0817]], "boundary_at_z_A": 12.54, "symbols": "Si Si Si Si Si Si Si Si Si Si Si Si Ni Ni Ni Ni Ni Ni Ni Ni Ni Ni Ni Ni Si Si Si Si Si Si Si Si Si Si Si Si Si Si Si Si Si Si Si Si Si Si Si Si Si Si Si Si Si Si Si Si Si Si Si Si Si Si Si Si Si Si Si Si Si Si Si Si Si Si Si Si Si Si Si Si Si Si Si Si Ni Ni Ni Ni Ni Ni Ni Ni Ni Ni Ni Ni Ni Ni Ni Ni Ni Ni Ni Ni Ni Ni Ni Ni Ni Ni Ni Ni Ni Ni Ni Ni Ni Ni Ni Ni Ni Ni Ni Ni Ni Ni Ni Ni Ni Ni Ni Ni Ni Ni Ni Ni Ni Ni Ni Ni Ni Ni Al", "lowest_form_A": [[4.61, 3.31, 0.41], [3.81, 0.9, 0.97], [0.95, 5.47, 1.93], [3.74, 2.42, 23.15], [1.02, 3.96, 24.11], [1.82, 0.26, 24.67], [4.61, 9.42, 0.41], [3.81, 7.01, 0.97], [0.95, 11.58, 1.93], [3.74, 8.52, 23.15], [1.02, 10.06, 24.11], [1.82, 6.37, 24.67], [5.26, 5.53, 0.01], [3.11, 4.83, 1.3], [0.39, 1.62, 1.34], [3.17, 4.68, 23.75], [0.33, 1.78, 23.78], [2.47, 2.48, 25.08], [5.26, 11.64, 0.01], [3.11, 10.94, 1.3], [0.39, 7.73, 1.34], [3.17, 10.78, 23.75], [0.33, 7.89, 23.78], [2.47, 8.59, 25.08], [1.9, 3.08, 2.24], [4.67, 1.54, 3.27], [3.73, 5.17, 3.62], [0.96, 3.67, 4.63], [1.87, 1.24, 5.08], [4.64, 5.81, 6.05], [3.7, 3.37, 6.46], [0.96, 1.84, 7.41], [1.9, 5.5, 7.88], [4.65, 4.02, 8.91], [3.8, 1.56, 9.26], [0.92, 6.11, 10.35], [1.67, 3.8, 10.57], [4.67, 2.22, 11.53], [3.75, 5.89, 12.15], [0.89, 2.81, 13.17], [1.76, 5.24, 13.53], [4.56, 0.7, 14.44], [3.67, 3.1, 14.78], [0.91, 4.62, 15.85], [1.82, 0.95, 16.26], [4.61, 2.47, 17.21], [3.69, 4.89, 17.65], [0.91, 0.32, 18.64], [1.84, 2.76, 19.03], [4.63, 4.3, 20.0], [3.72, 0.62, 20.45], [0.93, 2.12, 21.46], [1.87, 4.6, 21.81], [4.67, 0.03, 22.85], [1.89, 9.19, 2.24], [4.67, 7.64, 3.27], [3.73, 11.28, 3.62], [0.95, 9.78, 4.65], [1.86, 7.35, 5.09], [4.66, 11.92, 6.07], [3.72, 9.49, 6.44], [0.95, 7.94, 7.43], [1.84, 11.62, 7.83], [4.63, 10.11, 8.82], [3.7, 7.65, 9.26], [0.82, 12.15, 10.22], [1.88, 9.85, 10.63], [4.69, 8.37, 11.54], [4.34, 11.39, 11.7], [0.98, 8.96, 13.0], [1.86, 11.35, 13.48], [4.64, 6.78, 14.5], [3.67, 9.16, 14.82], [0.9, 10.73, 15.81], [1.83, 7.09, 16.2], [4.58, 8.58, 17.26], [3.69, 11.02, 17.64], [0.9, 6.43, 18.62], [1.84, 8.88, 19.02], [4.62, 10.41, 20.0], [3.72, 6.72, 20.44], [0.92, 8.23, 21.45], [1.87, 10.7, 21.82], [4.67, 6.14, 22.85], [5.23, 3.76, 2.73], [2.46, 0.79, 2.86], [0.35, 5.93, 4.16], [3.14, 2.95, 4.2], [5.24, 1.98, 5.53], [2.46, 5.1, 5.56], [0.37, 4.11, 6.92], [3.16, 1.1, 7.0], [5.28, 0.1, 8.35], [2.46, 3.23, 8.4], [0.33, 2.28, 9.62], [3.16, 5.43, 9.82], [5.24, 4.37, 11.25], [3.0, 3.61, 12.48], [0.34, 0.55, 12.55], [2.38, 1.36, 13.99], [5.2, 4.54, 13.9], [0.32, 2.39, 15.39], [3.1, 5.35, 15.42], [5.2, 0.22, 16.71], [2.42, 3.19, 16.76], [0.32, 4.16, 18.09], [3.11, 1.05, 18.16], [5.22, 2.04, 19.51], [2.43, 5.03, 19.56], [0.34, 6.0, 20.89], [3.12, 2.88, 20.92], [5.23, 3.85, 22.22], [2.43, 0.71, 22.36], [5.23, 9.87, 2.73], [2.46, 6.9, 2.86], [0.35, 12.03, 4.15], [3.14, 9.05, 4.19], [5.24, 8.09, 5.51], [2.46, 11.21, 5.55], [0.33, 10.2, 6.95], [3.14, 7.22, 6.99], [5.23, 6.25, 8.29], [2.46, 9.38, 8.36], [0.41, 8.41, 9.63], [3.13, 11.57, 9.73], [2.47, 7.59, 11.2], [3.14, 9.69, 12.56], [0.31, 6.72, 12.58], [2.46, 7.42, 13.88], [5.15, 10.65, 13.92], [0.32, 8.49, 15.29], [3.1, 11.47, 15.41], [5.2, 6.31, 16.74], [2.41, 9.31, 16.76], [0.32, 10.27, 18.08], [3.1, 7.15, 18.15], [5.22, 8.15, 19.53], [2.43, 11.14, 19.56], [0.33, 12.11, 20.9], [3.12, 8.98, 20.92], [5.23, 9.96, 22.22], [2.43, 6.82, 22.36], [2.39, 1.33, 11.45]], "top_of_the_easiest_route_A": [[4.61, 3.31, 0.41], [3.81, 0.9, 0.97], [0.95, 5.47, 1.93], [3.74, 2.42, 23.15], [1.02, 3.96, 24.11], [1.82, 0.26, 24.67], [4.61, 9.42, 0.41], [3.81, 7.01, 0.97], [0.95, 11.58, 1.93], [3.74, 8.52, 23.15], [1.02, 10.06, 24.11], [1.82, 6.37, 24.67], [5.26, 5.53, 0.01], [3.11, 4.83, 1.3], [0.39, 1.62, 1.34], [3.17, 4.68, 23.75], [0.33, 1.78, 23.78], [2.47, 2.48, 25.08], [5.26, 11.64, 0.01], [3.11, 10.94, 1.3], [0.39, 7.73, 1.34], [3.17, 10.78, 23.75], [0.33, 7.89, 23.78], [2.47, 8.59, 25.08], [1.88, 3.08, 2.23], [4.66, 1.52, 3.26], [3.71, 5.15, 3.63], [0.91, 3.64, 4.65], [1.83, 1.21, 5.09], [4.63, 5.77, 6.1], [3.66, 3.34, 6.42], [0.88, 1.79, 7.47], [1.78, 5.43, 7.92], [4.43, 4.06, 8.72], [3.66, 1.57, 9.24], [0.47, 6.11, 10.34], [1.83, 3.96, 10.51], [4.61, 2.11, 11.55], [3.9, 5.92, 12.74], [0.95, 2.88, 12.8], [1.72, 5.24, 13.47], [4.62, 0.72, 14.5], [3.72, 3.1, 14.76], [0.94, 4.7, 15.81], [1.89, 1.03, 16.2], [4.64, 2.52, 17.22], [3.73, 4.95, 17.63], [0.97, 0.37, 18.65], [1.88, 2.8, 19.0], [4.65, 4.33, 20.0], [3.75, 0.65, 20.44], [0.95, 2.14, 21.46], [1.88, 4.6, 21.81], [4.68, 0.03, 22.85], [1.89, 9.19, 2.24], [4.66, 7.63, 3.28], [3.71, 11.26, 3.63], [0.93, 9.74, 4.64], [1.86, 7.32, 5.11], [4.62, 11.88, 6.05], [3.66, 9.41, 6.47], [0.9, 7.9, 7.43], [1.88, 11.54, 7.87], [4.6, 9.98, 8.86], [3.55, 7.37, 9.33], [1.1, 12.26, 10.25], [1.97, 9.77, 10.58], [4.26, 8.05, 11.58], [3.79, 11.94, 12.12], [0.99, 8.94, 13.04], [1.85, 11.4, 13.55], [4.78, 6.9, 14.62], [3.71, 9.23, 14.8], [0.96, 10.76, 15.86], [1.89, 7.11, 16.21], [4.66, 8.62, 17.23], [3.74, 11.05, 17.66], [0.95, 6.48, 18.63], [1.87, 8.91, 19.03], [4.66, 10.43, 20.0], [3.75, 6.75, 20.45], [0.95, 8.24, 21.46], [1.88, 10.71, 21.82], [4.68, 6.14, 22.85], [5.22, 3.75, 2.73], [2.45, 0.78, 2.86], [0.33, 5.91, 4.15], [3.1, 2.92, 4.18], [5.21, 1.94, 5.52], [2.42, 5.07, 5.55], [0.28, 4.04, 6.93], [3.1, 1.08, 6.99], [5.18, 0.1, 8.28], [2.35, 3.25, 8.37], [0.29, 2.21, 9.77], [2.5, 6.41, 11.17], [2.46, 1.53, 11.24], [3.17, 3.75, 12.42], [0.4, 0.65, 12.56], [2.46, 1.4, 13.88], [5.26, 4.53, 13.91], [0.41, 2.5, 15.32], [3.17, 5.41, 15.32], [5.25, 0.27, 16.73], [2.47, 3.26, 16.72], [0.37, 4.21, 18.08], [3.15, 1.09, 18.14], [5.25, 2.08, 19.51], [2.46, 5.06, 19.55], [0.36, 6.02, 20.89], [3.14, 2.9, 20.92], [5.24, 3.86, 22.22], [2.44, 0.72, 22.35], [5.21, 9.86, 2.72], [2.46, 6.89, 2.88], [0.33, 12.0, 4.17], [3.12, 9.03, 4.2], [5.2, 8.03, 5.54], [2.44, 11.17, 5.57], [0.33, 10.15, 6.94], [3.09, 7.11, 7.08], [5.27, 6.18, 8.38], [2.42, 9.26, 8.4], [0.23, 8.52, 9.59], [3.24, 11.54, 9.77], [5.11, 10.26, 11.2], [3.08, 9.74, 12.57], [0.33, 6.75, 12.61], [2.52, 7.47, 13.88], [5.18, 10.67, 13.85], [0.38, 8.52, 15.32], [3.15, 11.5, 15.45], [5.26, 6.36, 16.76], [2.48, 9.33, 16.77], [0.36, 10.31, 18.1], [3.15, 7.2, 18.16], [5.25, 8.18, 19.52], [2.46, 11.17, 19.57], [0.36, 12.13, 20.89], [3.14, 9.01, 20.93], [5.24, 9.96, 22.22], [2.44, 6.83, 22.35], [5.16, 4.47, 11.12]]}, "notes_on_the_results": {"doubts": ["For Al in place of Ni, with one Ni vacancy, at the boundary: its route along [001] passes a form with an atom on another element's site, and such routes weren't sought systematically.", "For Al in place of Ni, with one Ni vacancy, at the boundary: its route along [1-10] passes a form with an atom on another element's site, and such routes weren't sought systematically.", "For Al in place of Ni, with one Ni vacancy, in the perfect crystal: its route in any direction passes a form with an atom on another element's site, and such routes weren't sought systematically."]}, "run_times": ["search for forms and paths on the learned potential PET-MAD, 2 runs (143 atoms): 54 to 3,249 s each on 16 vCPUs (AMD EPYC 9755, Intel Xeon).", "r²SCAN relaxations of forms, paths and saddles in the DFT code, 18 runs (143 atoms): 9 to 192 s each on one H100.", "force constants on the learned potential PET-MAD, from which DFT's optimiser starts, 14 runs (143 atoms): 40 to 442 s each on 8 vCPUs (AMD EPYC, AMD EPYC 9755, Intel Xeon).", "search for forms and paths on the learned potential PET-MAD, 21 runs (95 to 143 atoms): 2 to 1,708 s each on 8 vCPUs (AMD EPYC, AMD EPYC 9755, Intel Xeon).", "r²SCAN single point, with a search for lower electronic states, in the DFT code, 8 runs (143 atoms): 35 to 70 s each on one H100.", "PBEsol stresses of the perfect crystal, for its lattice, in the DFT code (8 atoms): 54 s on 16 vCPUs (AMD EPYC).", "PBEsol single point, with a search for lower electronic states, in the DFT code, 3 runs (143 atoms): 20 to 22 s each on one H100.", "RPBE stresses of the perfect crystal, for its lattice, in the DFT code (8 atoms): 49 s on 16 vCPUs (AMD EPYC).", "RPBE single point, with a search for lower electronic states, in the DFT code, 3 runs (143 atoms): 19 to 25 s each on one H100.", "r²SCAN single point, with a search for lower electronic states, in the DFT code (144 atoms): 32 s on one H200.", "PBEsol single point, with a search for lower electronic states, in the DFT code (144 atoms): 21 s on one H200.", "RPBE single point, with a search for lower electronic states, in the DFT code (144 atoms): 19 s on one H200.", "r²SCAN relaxations of forms, paths and saddles in the DFT code, 13 runs (95 atoms): 121 to 1,124 s each on 8 vCPUs (AMD EPYC, AMD EPYC 9755, AMD EPYC 9845, Intel Xeon).", "r²SCAN single point, with a search for lower electronic states, in the DFT code, 7 runs (95 to 96 atoms): 413 to 872 s each on 8 vCPUs (AMD EPYC, AMD EPYC 9755).", "PBEsol single point, with a search for lower electronic states, in the DFT code, 3 runs (95 to 96 atoms): 172 to 245 s each on 8 vCPUs (AMD EPYC, AMD EPYC 9755, Intel Xeon).", "RPBE single point, with a search for lower electronic states, in the DFT code, 3 runs (95 to 96 atoms): 156 to 389 s each on 8 vCPUs (AMD EPYC, AMD EPYC 9755)."]}